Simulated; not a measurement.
{"material": "I4/mmm Gd₂BiO₂(001) on I4/mmm Sr₂TiO₄(001)", "family": "metals on semiconductors and insulators", "design": {"substrate": "Sr2TiO4", "film": "Gd2BiO2", "fit": 1}, "method": "One abrupt interface between two stoichiometric slabs in vacuum, at 0 K, with the film strained to the substrate. Indices are on the axes of each space group's standard setting. Each crystal was relaxed beforehand in r²SCAN+rVV10 in VASP. The learned potential PET-MAD ranked its faces and endings, and with D3 chose the arrangement, and but for magnetic metals and some other magnets set the film's thinning and inner displacements and each slab's far face, which DFT holds as they are. r²SCAN+rVV10 in our DFT code (PAW, 480 eV, dipole correction) relaxed up to 6 Å on each side of the interface, and the same atoms of each slab alone, for up to three pairs of endings. The values are those of the pair with the highest work of separation less the cost of its two cuts, which is the potential's less what the bare slabs gain in DFT. Band edges are those of the unstrained bulk crystals in HSE06, plus any spin–orbit shift from r²SCAN in VASP, lined up by the atoms' potentials in each slab's middle, and followed to the interface along any field there.", "check_against_measurements": {"summary": "The barriers were compared with published measurements on 249 pairs, whatever face was measured and with a pair's two barriers related by its measured gap, and were 0.45 eV off for electrons and 0.53 for holes (root mean square), with the largest misses on wide gaps. Their differences between two substrates under one metal beat predicting none, though for electrons only narrowly without the gaps of over 5 eV, but those between two metals on one substrate didn't: they were 0.44 eV off against 0.38, though 70% of those measured at 0.2 eV or more had the right sign. The works were compared with those of 62 pairs, mostly from liquid drops on ceramics or glass and then raised by 28% (the median by which the solid metals' calculated surface energies exceed their liquids' measured surface tensions), and were 0.76 J/m² too high on average, most of all on nitrides, SiC and diamond, and their differences were worse than predicting none (1.04 against 0.54 J/m²). The dipole is unchecked. Where two metals' barriers were calculated to differ by 0.65 eV or more, the measured difference was typically a third of that, so a ranking of metals is the calculation's, and may not hold in real contacts. The 25 electron barriers that were calculated at 0.6 eV or less, with 1.5 eV or more for holes, were 0.5 eV too low on average. About a fifth of the library was added after this comparison: most of its magnets, ordered alloys and semimetals, every crystal of over 24 atoms, and those with Pr, Nd or a noble gas. Eleven electron barriers with those metals, seven of them Cr's, were then 0.77 eV off, or 0.43 without Cr on BN, which was 2.2 eV too low. Three more were stopped unfinished.", "properties": {"electron barrier": {"bar": "missed, with an error in a change of substrate of 0.63 eV, against a bar of 0.40 and 1.31 for predicting no change", "least_change_taken_as_resolved": "0.65 eV"}, "hole barrier": {"bar": "missed, with an error in a change of substrate of 0.80 eV, against a bar of 0.40 and 1.71 for predicting no change", "least_change_taken_as_resolved": "0.8 eV"}}, "failed": {"a barrier's change between two metals on one substrate": "an error of 0.44 eV, against a bar of 0.40 and 0.38 for predicting no change", "work of separation": "an error in a change of 1.04 J/m², against a bar of 0.45 and 0.54 for predicting no change"}}, "known_limit": "Against measurements of liquid metals on crystals with a gap, this method's works of separation did worse than predicting no change. They are those of ideal, clean faces, and can be many times the measured ones, above all on diamond, SiC and nitrides. Where our DFT code holds a lanthanide's 4f shell in the core, it uses pslibrary's PAW files with an added f projector. That projector was set by agreement with VASP, so a repeat in VASP isn't wholly independent. Our DFT code often warns that a k-mesh, which is shifted off Γ, lacks the crystal's symmetry. For 107 bulk crystals with that warning, the HSE06 gaps were within 0.1 eV of VASP's. Its effect on the slabs is untested.", "warnings": ["The 4f electrons of Gd are held in the core, as for a trivalent atom, by pslibrary's PAW files with an added f projector that was set by agreement with VASP.", "Nothing tests how far the two crystals would react in time, or whether this interface could be grown. Other faces, endings or oxygen contents can give very different values."], "caution": "Some of these results are doubtful; see the notes after them.", "substrate": {"formula": "Sr2TiO4", "space_group": "I4/mmm", "lattice_lengths_A": [3.881, 3.881, 12.579], "face": "(001)", "cells_in_the_ending": 1, "outer_planes_before_relaxing": "SrO, TiO₂ at 2.0 Å", "on_the_relaxed_bare_face": "each element's outermost atom lies at a depth of 0.0 Å for O, 0.2 Å for Sr and 1.9 Å for Ti", "hse06_gap_eV": 3.53, "r2scan_rvv10_gap_without_spin_orbit_coupling_eV": 2.43, "spin_orbit_coupling_included": true, "bare_ionisation_energy_eV": 4.86, "bare_electron_affinity_eV": 1.32}, "film": {"formula": "Gd2BiO2", "space_group": "I4/mmm", "lattice_lengths_A": [3.882, 3.882, 13.511], "face": "(001)", "cells_in_the_ending": 1, "outer_planes_before_relaxing": "Gd, O₂ at 1.1 Å, Gd at 2.3 Å", "on_the_relaxed_bare_face": "each element's outermost atom lies at a depth of 0.0 Å for Gd, 1.0 Å for O and 4.3 Å for Bi", "note": "The lattice lengths are the unstrained crystal's, and the bare levels the strained film's.", "bare_work_function_eV": 4.0}, "fit": "1 cell of Gd₂BiO₂(001) on 1 of Sr₂TiO₄(001), with [100] along [010], in 15.1 Å² and 31 atoms; the film is strained by +0.0% and +0.0% in the plane and +0.1% along its normal", "values": {"electron_barrier_eV": -0.2, "hole_barrier_eV": 3.74, "work_of_separation_J_per_m2": 1.38, "shortest_distance_across_A": 2.25, "interface_dipole_eV": 2.88}, "standard_errors": {"electron_barrier_eV": 0.2, "hole_barrier_eV": 0.2, "interface_dipole_eV": 0.2}, "definitions": {"electron_barrier_eV": "The substrate's conduction edge less the Fermi level.", "hole_barrier_eV": "The Fermi level less the substrate's valence edge.", "work_of_separation_J_per_m2": "The energy to part the interface into two relaxed slabs, with the film still strained.", "shortest_distance_across_A": "The shortest distance between an atom of the substrate and one of the film.", "interface_dipole_eV": "How far joining raises the film's levels against the substrate's, from where a common vacuum level puts them.", "standard_errors": "Rough allowances for tied endings, a field in a slab, charge in r²SCAN's bands or a semimetal's gap on the k-mesh. They aren't statistical, and leave out the method's own error."}, "search": ["the learned potential PET-MAD, with D3's dispersion, relaxed 32 placings of 2 pairs of endings, and has a work of separation of 1.82 J/m² for this one", "Sr₂TiO₄ ends, before relaxing and in one cell of its face, in SrO, TiO₂ at 2.0 Å", "Gd₂BiO₂ ends, before relaxing and in one cell of its face, in Gd, O₂ at 1.1 Å, Gd at 2.3 Å", "the potential has no spin, and was given Y in place of Gd"], "other_endings": ["in the same DFT with Gd₂BiO₂ ending in Bi, Gd at 2.3 Å, which ranks 1.00 J/m² behind: electron barrier 2.82 eV, hole barrier 0.71 eV, dipole +1.17 eV and work of separation 0.39 J/m², with a bare work function of 5.32 eV for Gd₂BiO₂ and Bi–Sr nearest across (its joined cell's furthest atom, of Bi, moved 0.16 Å)"], "bonding": "shortest distance across 2.25 Å (Gd–O, the film's atom first); contacts within 1.17 times their covalent radii and 0.7 Å of both atoms' shortest: Gd–O 6.6 per nm² at 2.25 Å", "structure": {"cell_A": [[3.881, 0.0, 0.0], [0.0, 3.881, 0.0], [0.0, 0.0, 43.2]], "symbols": "O Sr Ti O O Sr O O Sr Ti O O Sr O O Sr Ti O O Sr O Bi Gd O O Gd Bi Gd O O Gd", "substrate_atoms": 21, "positions_from_the_learned_potential_A": [[3.87, 3.88, 6.61], [1.95, 1.95, 6.77], [0.0, 0.0, 8.55], [1.94, 0.0, 8.56], [3.88, 1.94, 8.56], [1.94, 1.94, 10.4], [3.88, 0.0, 10.56], [1.94, 1.94, 12.87], [0.0, 0.0, 13.03], [1.94, 1.94, 14.86], [0.0, 1.94, 14.86], [1.94, 0.0, 14.86], [0.0, 0.0, 16.69], [1.94, 1.94, 16.85], [3.88, 3.88, 19.19], [1.94, 1.94, 19.29], [3.88, 3.88, 21.11], [1.94, 3.88, 21.22], [0.0, 1.94, 21.22], [1.94, 1.94, 22.87], [0.0, 3.88, 23.35], [1.94, 1.93, 36.59], [3.87, 3.87, 34.14], [1.94, 3.87, 33.03], [3.88, 1.93, 33.03], [1.93, 1.93, 31.95], [0.01, 3.87, 29.75], [1.94, 1.93, 27.72], [0.0, 1.93, 26.49], [1.94, 3.87, 26.5], [0.0, 3.87, 25.56]], "relaxed_positions_A": [[3.87, 3.88, 6.61], [1.95, 1.95, 6.77], [0.0, 0.0, 8.55], [1.94, 0.0, 8.56], [3.88, 1.94, 8.56], [1.94, 1.94, 10.4], [3.88, 0.0, 10.56], [1.94, 1.94, 12.87], [0.0, 0.0, 13.03], [1.94, 1.94, 14.86], [0.0, 1.94, 14.86], [1.94, 0.0, 14.86], [0.0, 0.0, 16.69], [1.94, 1.94, 16.85], [3.88, 3.88, 19.17], [1.94, 1.94, 19.31], [3.88, 3.88, 21.08], [1.94, 3.88, 21.2], [0.0, 1.94, 21.2], [1.94, 1.94, 22.82], [0.0, 3.88, 23.32], [1.93, 1.93, 36.64], [3.87, 3.88, 34.19], [1.93, 3.88, 33.08], [3.87, 1.94, 33.08], [1.93, 1.93, 32.0], [0.0, 3.87, 29.8], [1.94, 1.93, 27.83], [0.0, 1.93, 26.54], [1.94, 3.88, 26.54], [0.0, 3.88, 25.57]], "largest_force_eV_per_A": 0.02}, "notes_on_the_results": {"warnings": ["The Fermi level has reached r²SCAN's own conduction band, whose carriers hold it back, so the barriers are less sure. The edges are read just behind the relaxed atoms.", "A negative barrier's size isn't reliable, since the edges were corrected after the charge had settled, and the k-mesh misses the band's extremum. It means that there is little or no barrier, and that the other is about the gap."]}, "run_times": ["structure search with the learned potential PET-MAD and D3 (31 atoms): 112 s on 16 vCPUs (AMD EPYC).", "r²SCAN+rVV10 potentials and edges of a bulk crystal in our DFT code (7 atoms): 4 s on 16 vCPUs (AMD EPYC).", "HSE06 band edges of a bulk crystal in our DFT code (7 atoms): 5 s on 16 vCPUs (AMD EPYC).", "r²SCAN+rVV10 relaxation of a slab in our DFT code, 4 runs (10 to 31 atoms): 43 to 610 s each on 16 vCPUs (Intel Xeon).", "r²SCAN+rVV10 single point of a slab in our DFT code, 4 runs (10 to 31 atoms): 38 to 206 s each on 16 vCPUs (Intel Xeon).", "r²SCAN+rVV10 relaxation of a slab in our DFT code (21 atoms): 14 s on 16 vCPUs (AMD EPYC).", "r²SCAN+rVV10 single point of a slab in our DFT code (21 atoms): 12 s on 16 vCPUs (AMD EPYC)."]}